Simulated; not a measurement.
{"formula": "LaAgGa5", "space_group": "P4/mmm", "property": "orbital make-up of the electronic states", "method": {"name": "r²SCAN, with Löwdin's projections of the states", "program": "our DFT code", "known_error": "In our tests on 61 crystals, our DFT code and VASP agreed within 0.05 eV on a centre and 1 point on a share nine times in ten, but another choice of orbitals often changes a share by 10 to 60% of itself, and typically moves a centre by 0.1 eV, or by 0.3 for an early metal's d and 0.7 for a metal's p."}, "notes": ["Our DFT code projects the states on free atoms' orbitals, made orthogonal by Löwdin's method, and our own script averages over energy, so counts and shares are approximate.", "A shell's centre is the mean energy of the middle 80% of its filled states, over all its element's atoms, and its marks are the means around their 10% and 90% points. Its count includes its share of the bonds, so a formally empty shell has one too.", "Energies are from the Fermi level, and states are counted down to −12 eV, or −17 for La 5d, Ga 4s and Ga 4p. A shell may have gaps between its marks, so its centre is a mean and needn't be a level. Weight in a distant band can pull a mark far out, and the centre too.", "Densities of states are of both spins, and are converged to about 5%, except beside narrow peaks and in dips. Those at the Fermi level are averaged over about 0.1 eV, so beside a steep edge they take in its tail.", "The rest of the states lies in shells that aren't named, such as most elements' outer s, or in no orbital, as between the atoms. Most metals' empty p shells aren't projected on, so their neighbours' counts and shares take in part of that weight.", "The d shell of La is wide enough to take in part of the neighbours' states, so its weight in the filled states and at the Fermi level can be too high.", "The f shell of La is empty in the free atom, so its count is mixed in from other states, and its weight in the filled states and at the Fermi level depends much on the projection."], "structure": {"cell": {"a": 4.543, "c": 7.038}, "sites": [["La", "1a", 0, 0, 0], ["Ag", "1b", 0, 0, 0.5], ["Ga", "1c", 0.5, 0.5, 0], ["Ga", "4i", 0, 0.5, 0.3002]], "relaxed_in": "r²SCAN", "starting_structure": "a guess, made by putting other elements into a known structure and scaling its cell"}, "values": {"filled_shells": {"La 5d": {"electrons_per_atom": 2.5, "centre_eV": -2.93, "lower_mark_eV": -6.9, "upper_mark_eV": -0.6}, "La 4f": {"electrons_per_atom": 0.2, "centre_eV": -1.32, "lower_mark_eV": -4.4, "upper_mark_eV": -0.1}, "Ag 4d": {"electrons_per_atom": 9.6, "centre_eV": -6.05, "lower_mark_eV": -7.1, "upper_mark_eV": -4.8}, "Ga 4s": {"electrons_per_atom": 1.2, "centre_eV": -5.97, "lower_mark_eV": -8.7, "upper_mark_eV": -2.2}, "Ga 4p": {"electrons_per_atom": 1.9, "centre_eV": -3.15, "lower_mark_eV": -7.7, "upper_mark_eV": -0.6}}, "states_at_the_fermi_level_per_eV_per_atom": 0.4, "mean_states_per_eV_per_atom_in_ranges_from_the_fermi_level": {"−1.5 to 0 eV": 0.38, "−0.3 to 0 eV": 0.39, "0 to 0.3 eV": 0.41, "0 to 1.5 eV": 0.42}, "shares_at_the_fermi_level_percent": {"Ga 4p": 57, "Ga 4s": 15, "La 5d": 15, "La 4f": 6, "Ag 4d": 3, "the rest": 4}, "states_at_the_fermi_level_per_eV_per_atom_of_its_element": {"La 5d": 0.41, "La 4f": 0.17, "Ag 4d": 0.092, "Ga 4s": 0.087, "Ga 4p": 0.32}}, "ground_state": {"method": "r²SCAN", "program": "our DFT code", "energy_above_hull_meV_per_atom": 167, "magnetic_order": "none"}, "notes_on_the_results": {"notes": ["Within 1.5 eV of the Fermi level the density of states, per eV and atom and averaged over about 0.1 eV, is highest (0.58) at the lower end of that range. Within 1.5 eV of the Fermi level it is lowest (0.29) at −0.70 eV."]}, "run_times": {"this_property": ["Our DFT code, r²SCAN single point with density of states (7 atoms, 320 k-points, 2,250-point k-mesh for the density of states): 34 s on 4 vCPUs (AMD EPYC)."]}}